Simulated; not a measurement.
{"formula": "YScI6", "space_group": "C2", "property": "band gap", "method": {"name": "HSE06, without phonons or spin–orbit coupling, but for the values that name the coupling", "program": "dft", "known_error": "In our tests on 150 semiconductors to which it gave 1 to 4 eV, HSE06 missed the measured gap by 0.3 eV on average, and was up to about 1 eV too narrow in ionic ones."}, "notes": ["The change that spin–orbit coupling makes to the gap is from HSE06 made self-consistent with it.", "In our tests on 16 gaps under 4 eV, HSE06 with the coupling was 0.2 eV narrower than measured on average, and it can be 1 eV narrower in an ionic crystal.", "Coordinates of k are in the reciprocal axes of the conventional cell."], "values": {"band_gap_eV": 3.14, "gap_type": "direct", "valence_top_at": "zone-boundary point k = (0, 1, 0)", "conduction_bottom_at": "zone-boundary point k = (0, 1, 0)", "least_direct_gap_eV": 3.14, "band_gap_with_spin_orbit_eV": 2.79, "gap_type_with_spin_orbit": "indirect", "least_direct_gap_with_spin_orbit_eV": 3.01}, "structure": {"cell": {"a": 7.346, "b": 12.72, "c": 7.336, "beta": 109.39}, "sites": [["Y", "2a", 0, 0, 0], ["Sc", "2a", 0, 0.333, 0], ["I", "4c", 0.2369, 0.1729, 0.2494], ["I", "4c", 0.2378, 0.3343, 0.7556], ["I", "4c", 0.2433, 0.4912, 0.2467]], "relaxed_in": "r²SCAN+rVV10", "starting_structure": "a guess, made by putting other elements into another crystal's structure, and relaxing or resizing it with learned potentials"}, "ground_state": {"method": "r²SCAN+rVV10", "program": "dft", "energy_above_hull_meV_per_atom": 7, "band_gap_eV": 2.43, "band_gap_with_spin_orbit_eV": 2.12, "magnetic_order": "none"}, "run_times": {"this_property": ["HSE06 single point with band energies, 2 runs (8 atoms): 9 s (18 k-points, bands at 1 k-point) and 37 s (3×3×3 k-mesh, bands at 8 k-points) on 16 vCPUs (Intel Xeon).", "HSE06+SOC single point with band energies (8 atoms, 18 k-points, bands at 1 k-point): 2.2 min on 16 vCPUs (Intel Xeon).", "Together these used 47 vCPU-minutes."]}}